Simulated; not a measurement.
{"series": "Adsorption of CF4 on H-ended Si", "what_changes": "the face", "about": "These values are gathered from the members' own records, and the series may have further members that aren't given here. A pair of members is compared in the methods that have both. The methods disagree on it if two put it in opposite orders, each by more than any stated margin, and it's otherwise too close to tell if one is within that margin. Signs are counted likewise. A percentage is null where the mean size is within the margin. Agreement between methods doesn't show that they're right.", "quantities": [{"quantity": "adsorption energy, in eV", "methods_and_checks": ["Plane-wave PAW DFT, with one adsorbate in a periodic slab's cell. A learned potential proposed the poses, r²SCAN+rVV10 relaxed the best, and the other functionals took its lowest structure, which they relaxed again on metals and left as it was elsewhere, so another form may be lower in them. Each value is for the lowest structure found in which the adsorbate stays whole, counted from the clean slab and the free adsorbate, and is negative for binding. A member that reacted in every start, or in effect in its lowest structure, is missing. Reactions weren't searched for and no barrier was calculated, so a member with no remark on a lower product may be only metastable too. Members can also differ in their cell, as each one's coverage shows, and unlike surfaces in their slab's thickness and in how fully they're ended."], "members": [{"member": "Si(100)-(2×1), with one H on each dimer atom", "note": "0.8 per nm²; no bond to the surface; its class is unchecked against measurements", "r²SCAN+rVV10": -0.18, "rev-vdW-DF2": -0.14, "RPBE-D3": -0.09, "HSE06-D3": -0.14, "ωB97M-V": -0.2}, {"member": "Si(110), with one H on each top Si atom", "note": "0.8 per nm²; no bond to the surface; its class is unchecked against measurements", "r²SCAN+rVV10": -0.15, "rev-vdW-DF2": -0.12, "RPBE-D3": -0.09, "HSE06-D3": -0.11, "ωB97M-V": -0.15}, {"member": "Si(111), with one H on each top Si atom", "note": "0.9 per nm²; no bond to the surface; its class is unchecked against measurements", "r²SCAN+rVV10": -0.13, "rev-vdW-DF2": -0.11, "RPBE-D3": -0.09, "HSE06-D3": -0.11, "ωB97M-V": -0.14}], "agreement": {"margin": 0.05, "all methods": {"on_each_member's_sign": {"agree": 3, "disagree": 0}, "on_each_pair's_order": {"agree": 0, "disagree": 0, "too_close_to_tell": 3}}, "rev-vdW-DF2 against r²SCAN+rVV10": {"on_each_member's_sign": {"agree": 3, "disagree": 0}, "on_each_pair's_order": {"agree": 0, "disagree": 0, "too_close_to_tell": 3}, "mean_difference": 0.03, "mean_absolute_difference_as_percent_of_the_mean_size": 19.6, "mean_absolute_difference_in_changes_between_members_as_percent_of_their_mean_size": null}, "RPBE-D3 against r²SCAN+rVV10": {"on_each_member's_sign": {"agree": 3, "disagree": 0}, "on_each_pair's_order": {"agree": 0, "disagree": 0, "too_close_to_tell": 3}, "mean_difference": 0.0633, "mean_absolute_difference_as_percent_of_the_mean_size": 41.3, "mean_absolute_difference_in_changes_between_members_as_percent_of_their_mean_size": null}, "HSE06-D3 against r²SCAN+rVV10": {"on_each_member's_sign": {"agree": 3, "disagree": 0}, "on_each_pair's_order": {"agree": 0, "disagree": 0, "too_close_to_tell": 3}, "mean_difference": 0.0333, "mean_absolute_difference_as_percent_of_the_mean_size": 21.7, "mean_absolute_difference_in_changes_between_members_as_percent_of_their_mean_size": null}, "ωB97M-V against r²SCAN+rVV10": {"on_each_member's_sign": {"agree": 3, "disagree": 0}, "on_each_pair's_order": {"agree": 0, "disagree": 0, "too_close_to_tell": 3}, "mean_difference": -0.01, "mean_absolute_difference_as_percent_of_the_mean_size": 6.5, "mean_absolute_difference_in_changes_between_members_as_percent_of_their_mean_size": null}}}]}